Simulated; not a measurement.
{"film": "amorphous In–Ga oxide (In:Ga = 2:1)", "defect": "an oxygen vacancy", "series": "Oxygen vacancies in amorphous In–Ga oxide (In:Ga = 2:1), from site to site", "method": "Plane-wave PAW DFT in our DFT code, at the one k-point (¼, ¼, ¼) and at the film's own fixed lattice. r²SCAN found the structures, with the middle of a smooth cutoff at 330 eV in the searches and then at 540 eV. HSE06, DD-PBE0 and HISS are single points at those structures, at 510 eV. DD-PBE0 has 1/ε∞ = 0.259 of exact exchange, by the film's calculated ε∞, and HISS is a double range-separated hybrid. An even number of electrons was relaxed without spin, and then tested for a lower magnetic state in r²SCAN, but in the hybrids only at saddles with a narrow gap. \"HSE06, relaxed\" is no single point, but has each structure converged again in HSE06. At each charge DFT relaxed starting structures about the site, and for a full shell that stayed there a learned potential proposed more. The lowest form at the site was taken, which needn't be the lowest in the cell. Where hops were searched, it then settled, step by step, into any lower minimum that it reaches with its electrons kept, either over less than 0.2 eV or, if that minimum is no hop away, by a way no higher than its lowest hop. Values are for the settled form unless they say otherwise. A vacancy lies at that O site of the perfect film which is left over when all O are matched to those by the least movement, so it can move while trapped electrons stay on some of the same metals. An ionised one often settles at another site, and its main level then includes that move. Annealing, which wasn't done, would let an ionised one find lower sites and the glass close up further about it, and so raise its levels. A hop moves an O or H by over 1.5 Å to another site, or changes what an H is bonded to. It keeps any trapped electrons at every minimum and saddle on its way, and in r²SCAN has a barrier back of at least 0.15 eV. Its barrier is r²SCAN's highest saddle over the start, with no zero-point energy or correction for images. Where it has several, those within 0.1 eV of that one were tested too, and some lower ones, as where its prefactor is large. Its rate adds the waiting time over any of them that lengthens the wait by a quarter or more in some method. An untested one may still be the slowest. A rate is along that one way, and counts no time in any minimum but the start. A hop's end may fall further. A single hop may be undone, so these aren't the activation energies of diffusion. Climbing-image nudged elastic bands (NEBs) ran towards the likeliest neighbouring minima. A saddle was sought at each hump, and any that converged was relaxed down both sides, until saddles, or NEBs with no hump, joined the two ends, or a few rounds had run. The lowest hops found are given, with each sort of end in turn. Rates are from harmonic transition-state theory with quantum modes and no thermal expansion, times Skodje and Truhlar's tunnelling factor for a parabolic barrier. A prefactor is one saddle's rate divided by exp(−barrier/kT), so it includes the zero-point energy, which the barrier leaves out. Every method's rate has r²SCAN's prefactor, in which any other mode within 15 cm⁻¹ of zero counts as 15. The modes are the whole cell's, at the lower cutoff. Structures and charges are r²SCAN's. In, Ga and Zn count as bonded to O within 2.65, 2.35 and 2.5 Å, and to H within 2.45, 2.2 and 2.25. A bond to O is broken or made if it passes that by 0.15 Å on both sides. Coordinates are in Å from the O, the vacant site, the H or the middle of two H.", "film's_making": "The film is modelled by 8 cubic, periodic and stoichiometric cells of 180 atoms, with no surface and no hydrogen of their own. A learned potential cooled each from a melt, at 10 K/ps from 1,900 to 700 K, at no pressure. r²SCAN relaxed the cells to zero pressure, though a cube keeps a shear stress of about 1 GPa, and aged them: it put a vacancy (neutral, and +2) or a proton at each O, or a hydride beside each metal atom, relaxed, undid that and relaxed again, and kept any form that was over 0.04 eV lower with no O–O or metal–metal bond. A wider search can still find lower ones. A sputtered or ALD film isn't made so, and its structure may differ.", "known_errors": "At 34 sites r²SCAN's search was repeated with twice the effort and another seed. Of their 50 lowest barriers, 37 stayed within 0.05 eV. The rest moved by a median of 24%, and three several-fold, mostly as the defect began in another form. At the full cutoff and with opposite finite differences, 12 hops' r²SCAN prefactors moved by 0.08 of a decade (root mean square; 20%), but the harmonic approximation itself wasn't tested. Converged again in cells eight times as large, in r²SCAN at the lower cutoff, 61 barriers moved by 0.10 eV (root mean square; 12% of their mean), and most where the defect rearranges the film widely. Nine more had saddles whose filled level lay over r²SCAN's conduction edge or within 0.3 eV of it, and at least four of those ionised. Even with their electrons kept at the defect, the nine fell by 25% on average (17% in HSE06 at those structures), and two by over 75%. At the same structures, 31 r²SCAN barriers differed in VASP by 0.05 eV (root mean square; 6%). Against the RPA at the same structures, 36 barriers of defects with H were on average 12% lower in r²SCAN, and 7 to 8% in HSE06 and DD-PBE0, while HISS's scattered by 12%. For 24 of bare vacancies, the root mean square difference was 5% in HSE06 and DD-PBE0, 10% in r²SCAN and 14% in HISS. ", "lab_check": "We found no measured barrier or rate that is known to be this defect's, so these values are unchecked. Models of films' anneals and transistors' drift that were built on like calculations have missed their tests against measurements.", "cell": {"atoms": "In48 Ga24 O108", "side_Å": 13.11, "film's_density_g/cm³": 6.44}, "site": "cell 8, site 142 (In2Ga), an O that was chosen at random, apart from its cell's others", "charges": [{"charge": "+2", "start": {"vacant_O_site_in_the_perfect_film": {"its_metals_(and_how_many_O_each_has)": "Ga at 1.81 Å (4 O), In at 2.14 Å (6 O), In at 2.28 Å (6 O)", "Bader_charge_e": -1.31, "electron's_potential_energy_over_the_mean_at_O_eV": 0.43}}, "search": "13 relaxations at neighbouring places, 20 NEBs and 23 saddles", "hops": [{"hop": "the vacancy moves", "saddles_on_the_way": 2, "film's_change": {"furthest_move": "O by 2.20 Å", "move_over_0.5_Å": "3 O and 1 Ga", "bonds_broken": "2 In–O and 3 Ga–O", "bonds_made": "2 In–O and 2 Ga–O"}, "saddle": {"its_unstable_mode_moves_most": "O", "moving_O's_metals": "Ga at 1.91 Å (4 O), Ga at 2.02 Å (6 O), In at 2.05 Å (5 O)", "atoms_within_3.5_Å_of_the_moving_O_xyz": "O 0.00 0.00 0.00; Ga -0.35 -0.39 1.83; Ga 0.45 -1.95 -0.29; In -0.90 1.40 -1.20; O 1.74 -1.31 1.09; O -0.98 -2.06 1.07; O -2.70 0.64 -0.28; O 0.43 0.77 -2.68; O -1.21 1.15 2.41; O 1.74 -1.69 -1.70; In -2.54 -1.58 -0.45; Ga 2.81 0.16 1.29; O -1.10 -2.68 -1.63; O 3.40 0.33 -0.53; O 1.99 1.10 2.61; O -0.15 3.39 -0.82", "imaginary_wavenumber_cm⁻¹": 74}, "end": {"metals_about_the_emptied_site": "InGa2"}, "end_over_the_start_eV": {"r²SCAN": -0.51, "HSE06": -0.68, "DD-PBE0": -0.69, "HISS": -0.88, "HSE06, relaxed": -0.68}, "barrier_eV": {"r²SCAN": 0.25, "HSE06": 0.21, "DD-PBE0": 0.21, "HISS": 0.22, "HSE06, relaxed": 0.22}, "barrier's_range_across_methods": {"eV": 0.03, "percent_of_their_mean": 16}, "zero-point_change_eV": 0.01, "rates": {"100 °C": {"prefactor_THz": 0.7, "log10_of_the_rate_per_second": {"r²SCAN": 8.5, "HSE06": 9.0, "DD-PBE0": 8.9, "HISS": 8.9, "HSE06, relaxed": 8.9}, "range_in_decades": 0.5}, "250 °C": {"prefactor_THz": 0.76, "log10_of_the_rate_per_second": {"r²SCAN": 9.5, "HSE06": 9.8, "DD-PBE0": 9.8, "HISS": 9.8, "HSE06, relaxed": 9.8}, "range_in_decades": 0.3}, "400 °C": {"prefactor_THz": 0.78, "log10_of_the_rate_per_second": {"r²SCAN": 10.1, "HSE06": 10.3, "DD-PBE0": 10.3, "HISS": 10.3, "HSE06, relaxed": 10.3}, "range_in_decades": 0.3}}}, {"hop": "the vacancy moves", "saddles_on_the_way": 3, "at_the_highest": "a rearrangement on the way", "film's_change": {"furthest_move": "O by 2.55 Å", "move_over_0.5_Å": "5 O, 1 In and 1 Ga", "bonds_broken": "4 In–O and 2 Ga–O", "bonds_made": "6 In–O"}, "saddle": {"its_unstable_mode_moves_most": "O", "moving_O's_metals": "Ga at 1.80 Å (4 O), In at 2.36 Å (6 O)", "atoms_within_3.5_Å_of_the_moving_O_xyz": "O 0.00 0.00 0.00; Ga 0.70 -1.62 0.35; In -0.07 1.48 -1.84; Ga 2.07 1.50 0.71; O -2.20 1.07 -1.32; O 0.51 2.40 1.32; In -2.47 -1.01 -1.08; O 1.53 -2.14 -1.29; O 1.99 1.91 -1.21; In -1.64 2.56 0.68; O -0.47 -2.95 0.93; O 1.04 0.10 -3.07; O -2.86 -1.07 1.16; O 3.33 0.12 0.18; O 2.37 -2.14 1.07; In 0.21 1.25 3.14; O 2.18 0.91 2.58", "imaginary_wavenumber_cm⁻¹": 133}, "end": {"metals_about_the_emptied_site": "In2Ga2"}, "end_over_the_start_eV": {"r²SCAN": 0.4, "HSE06": 0.31, "DD-PBE0": 0.31, "HISS": 0.24, "HSE06, relaxed": 0.27}, "barrier_eV": {"r²SCAN": 0.58, "HSE06": 0.47, "DD-PBE0": 0.48, "HISS": 0.41, "HSE06, relaxed": 0.44}, "barrier's_range_across_methods": {"eV": 0.17, "percent_of_their_mean": 36}, "zero-point_change_eV": 0.03, "rates": {"100 °C": {"prefactor_THz": 4.3, "log10_of_the_rate_per_second": {"r²SCAN": 4.8, "HSE06": 6.2, "DD-PBE0": 6.2, "HISS": 7.1, "HSE06, relaxed": 6.7}, "range_in_decades": 2.3}, "250 °C": {"prefactor_THz": 5.3, "log10_of_the_rate_per_second": {"r²SCAN": 7.2, "HSE06": 8.2, "DD-PBE0": 8.1, "HISS": 8.8, "HSE06, relaxed": 8.5}, "range_in_decades": 1.6}, "400 °C": {"prefactor_THz": 5.8, "log10_of_the_rate_per_second": {"r²SCAN": 8.4, "HSE06": 9.2, "DD-PBE0": 9.2, "HISS": 9.7, "HSE06, relaxed": 9.5}, "range_in_decades": 1.3}}}, {"hop": "the vacancy moves", "saddles_on_the_way": 1, "film's_change": {"furthest_move": "O by 2.59 Å", "move_over_0.5_Å": "6 O, 1 Ga and 2 In", "bonds_broken": "7 In–O and 2 Ga–O", "bonds_made": "10 In–O"}, "saddle": {"its_unstable_mode_moves_most": "O", "moving_O's_metals": "Ga at 1.80 Å (4 O), In at 2.13 Å (6 O)", "atoms_within_3.5_Å_of_the_moving_O_xyz": "O 0.00 0.00 0.00; Ga -0.01 -0.77 1.63; In -0.02 -0.71 -2.01; O 0.27 1.37 -2.38; O 1.81 -1.30 1.78; In -0.61 2.68 -0.98; O -2.09 -0.61 -2.10; Ga 2.95 -0.66 0.48; O -0.58 -2.83 -1.05; O -1.11 -2.31 1.74; O 1.46 2.86 -0.20; O -0.30 -0.04 3.27; O 2.79 1.14 1.40; O -2.63 2.04 -0.29; In -3.35 0.05 -0.62; In 1.21 -3.26 -0.02", "imaginary_wavenumber_cm⁻¹": 96}, "end": {"metals_about_the_emptied_site": "In3Ga"}, "end_over_the_start_eV": {"r²SCAN": -0.87, "HSE06": -0.86, "DD-PBE0": -0.85, "HISS": -0.85, "HSE06, relaxed": -0.88}, "barrier_eV": {"r²SCAN": 0.86, "HSE06": 0.91, "DD-PBE0": 0.91, "HISS": 0.96, "HSE06, relaxed": 0.9}, "barrier's_range_across_methods": {"eV": 0.1, "percent_of_their_mean": 11}, "zero-point_change_eV": -0.02, "rates": {"100 °C": {"prefactor_THz": 190.0, "log10_of_the_rate_per_second": {"r²SCAN": 2.7, "HSE06": 2.0, "DD-PBE0": 1.9, "HISS": 1.3, "HSE06, relaxed": 2.2}, "range_in_decades": 1.4}, "250 °C": {"prefactor_THz": 200.0, "log10_of_the_rate_per_second": {"r²SCAN": 6.0, "HSE06": 5.6, "DD-PBE0": 5.5, "HISS": 5.0, "HSE06, relaxed": 5.7}, "range_in_decades": 1.0}, "400 °C": {"prefactor_THz": 210.0, "log10_of_the_rate_per_second": {"r²SCAN": 7.9, "HSE06": 7.5, "DD-PBE0": 7.5, "HISS": 7.1, "HSE06, relaxed": 7.6}, "range_in_decades": 0.8}}}]}, {"charge": "0", "start": {"vacant_O_site_in_the_perfect_film": {"its_metals_(and_how_many_O_each_has)": "Ga at 1.81 Å (4 O), In at 2.14 Å (6 O), In at 2.28 Å (6 O)", "Bader_charge_e": -1.31, "electron's_potential_energy_over_the_mean_at_O_eV": 0.43}, "trapped_electrons": {"of_the_highest_filled_level": "Ga with 3 O has 25% (and gains 0.74 e), In with 5 O has 14% (and gains 0.38 e)", "closest_of_those_metals": "Ga–In at 2.77 Å, against 3.31 in the perfect film"}}, "search": "14 relaxations at neighbouring places, 11 NEBs and 17 saddles", "ionising": "It can give electrons to the conduction band. In r²SCAN the lowest such way found has its top 0.45 eV over the start. That is only an upper bound, and has no rate, since the band lies well over its true edge at this k-point. That way is lower than any hop that was found at this charge, so in r²SCAN it would probably ionise first.", "hops": [{"hop": "the vacancy moves", "saddles_on_the_way": 1, "film's_change": {"furthest_move": "O by 3.85 Å", "move_over_0.5_Å": "1 O", "bonds_broken": "4 In–O", "bonds_made": "2 In–O and 1 Ga–O"}, "saddle": {"its_unstable_mode_moves_most": "O", "moving_O's_metals": "In at 2.17 Å (6 O), Ga at 2.17 Å (4 O), In at 2.21 Å (6 O)", "atoms_within_3.5_Å_of_the_moving_O_xyz": "O 0.00 0.00 0.00; In 1.15 0.55 1.76; Ga 1.11 -1.80 -0.51; In -0.55 2.06 -0.57; O 1.61 2.06 0.12; O 1.79 -1.60 1.21; O -2.07 -1.71 0.52; O -1.00 0.73 -2.54; In -1.40 -1.40 -2.20; O 0.23 -0.68 3.25; In -1.81 -1.16 2.54", "imaginary_wavenumber_cm⁻¹": 204}, "end": {"trapped_electrons": {"of_the_highest_filled_level": "In with 5 O has 20% (and gains 0.58 e), In with 5 O has 11% (and gains 0.33 e)", "closest_of_those_metals": "In–In at 3.03 Å, against 3.24 in the perfect film"}, "metals_about_the_emptied_site": "In4"}, "end_over_the_start_eV": {"r²SCAN": 0.71, "HSE06": 0.72, "DD-PBE0": 0.74, "HISS": 0.84, "HSE06, relaxed": 0.68}, "barrier_eV": {"r²SCAN": 2.64, "HSE06": 2.73, "DD-PBE0": 2.82, "HISS": 3.17, "HSE06, relaxed": 2.72}, "barrier's_range_across_methods": {"eV": 0.53, "percent_of_their_mean": 19}, "zero-point_change_eV": -0.02, "rates": {"100 °C": {"prefactor_THz": 23.0, "log10_of_the_rate_per_second": {"DD-PBE0": -24.7}}, "250 °C": {"prefactor_THz": 23.0, "log10_of_the_rate_per_second": {"DD-PBE0": -13.8}}, "400 °C": {"prefactor_THz": 23.0, "log10_of_the_rate_per_second": {"DD-PBE0": -7.7}}}, "notes": ["At the saddle, in r²SCAN, HSE06, HISS and relaxed HSE06, the highest filled level lies over the conduction edge or within 0.3 eV of it, so in a larger cell the band may take its electrons.", "At the end, in r²SCAN, the highest filled level lies over the conduction edge or within 0.3 eV of it, so in a larger cell the band may take its electrons."]}]}], "note_on_the_runs": "A run of rough relaxations has up to four, with the time of all and the steps of the longest.", "run_times": ["rough r²SCAN relaxations of a search, in our DFT code, 8 runs (179 atoms): 68 to 507 s each on 8 vCPUs (AMD EPYC).", "rough r²SCAN bands, with their saddles and descents, in our DFT code, 31 runs (179 atoms): 107 to 1,699 s each on 8 vCPUs (AMD EPYC, Intel Xeon).", "r²SCAN saddle search and single point, in our DFT code, 5 runs (179 atoms): 269 to 404 s each on 8 vCPUs (AMD EPYC).", "single points in HSE06, DD-PBE0, HISS, with the search for lower states, in our DFT code, 8 runs (179 atoms): 37 to 104 s each on one H200.", "HSE06 saddle search and single point, in our DFT code, 4 runs (179 atoms): 27 to 31 s each on one H200.", "r²SCAN relaxation and single point, in our DFT code, 4 runs (179 atoms): 189 to 239 s each on 8 vCPUs (AMD EPYC).", "HSE06 relaxation and single point, in our DFT code, 4 runs (179 atoms): 20 to 25 s each on one H200.", "the whole cell's rough r²SCAN force constants, by finite differences, in our DFT code, 6 runs (179 atoms): 170 to 225 s each on one H200.", "the whole cell's rough r²SCAN force constants, by finite differences, in our DFT code (179 atoms): 224 s on one H100.", "single points in r²SCAN, HSE06, DD-PBE0, HISS, with the search for lower states, in our DFT code, 2 runs (179 atoms): 41 to 50 s each on one H100."]}